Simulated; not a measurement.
{"series": "Diffusion of C as an interstitial along grain boundaries of NiAl (CsCl type)", "what_changes": "the boundary", "about": "These values are gathered from the members' own records, and the series may have further members that aren't given here. A pair of members is compared in the methods that have both. The methods disagree on it if two put it in opposite orders, each by more than any stated margin, and it's otherwise too close to tell if one is within that margin. Signs are counted likewise. A percentage is null where the mean size is within the margin. Agreement between methods doesn't show that they're right.", "quantities": [{"quantity": "migration barrier in the easiest direction, in eV", "methods_and_checks": ["r²SCAN forms and saddles in the DFT code, from a learned potential's search, with the other methods as single points on those structures, scaled to their own lattices. They're at 0 K, with one defect in a small periodic cell. Each migration barrier counts from the lowest state in its own cell, so a boundary that binds the mover can have a higher one than the crystal and still carry more. A migration barrier leaves out the cost of forming the defect. Antisites weren't sought beside a guest, while one of the host's own defects stands for any small group that was found with that atom less or more. Too few measurements could be compared to pass or fail our migration barriers in conducting compounds. The mean error of r²SCAN was 1.56 eV for 3 loosely measured activation energies of guests in films of TiN (205% of their size, with all of ours too high). Such measurements disagree widely, and a film may have open gaps between its grains."], "members": [{"member": "Σ3 (112)[1-10] symmetric tilt boundary", "r²SCAN": 1.28, "PBEsol": 1.27, "RPBE": 1.08}, {"member": "Σ3 (111)[1-10] symmetric tilt boundary", "r²SCAN": 0.91, "PBEsol": 0.85, "RPBE": 0.81}, {"member": "Σ7 (321)[-111] symmetric tilt boundary", "r²SCAN": 1.1, "PBEsol": 1.07, "RPBE": 0.89}, {"member": "Σ5 (210)[001] symmetric tilt boundary", "r²SCAN": 1.2, "PBEsol": 1.18, "RPBE": 0.95}, {"member": "Σ9 (221)[1-10] symmetric tilt boundary", "r²SCAN": 0.66, "PBEsol": 0.71, "RPBE": 0.6}, {"member": "Σ5 (310)[001] symmetric tilt boundary", "r²SCAN": 0.54, "PBEsol": 0.55, "RPBE": 0.42}], "agreement": {"margin": 0.05, "all methods": {"on_each_member's_sign": {"agree": 6, "disagree": 0}, "on_each_pair's_order": {"agree": 15, "disagree": 0}}, "PBEsol against r²SCAN": {"on_each_member's_sign": {"agree": 6, "disagree": 0}, "on_each_pair's_order": {"agree": 15, "disagree": 0}, "mean_difference": -0.01, "mean_absolute_difference_as_percent_of_the_mean_size": 3.2, "mean_absolute_difference_in_changes_between_members_as_percent_of_their_mean_size": 12.3}, "RPBE against r²SCAN": {"on_each_member's_sign": {"agree": 6, "disagree": 0}, "on_each_pair's_order": {"agree": 15, "disagree": 0}, "mean_difference": -0.157, "mean_absolute_difference_as_percent_of_the_mean_size": 16.5, "mean_absolute_difference_in_changes_between_members_as_percent_of_their_mean_size": 24.7}}}, {"quantity": "segregation energy of the lowest state, in eV (negative where it's bound)", "methods_and_checks": ["r²SCAN forms and saddles in the DFT code, from a learned potential's search, with the other methods as single points on those structures, scaled to their own lattices. They're at 0 K, with one defect in a small periodic cell. Each migration barrier counts from the lowest state in its own cell, so a boundary that binds the mover can have a higher one than the crystal and still carry more. A migration barrier leaves out the cost of forming the defect. Antisites weren't sought beside a guest, while one of the host's own defects stands for any small group that was found with that atom less or more. Too few measurements could be compared to pass or fail our migration barriers in conducting compounds. The mean error of r²SCAN was 1.56 eV for 3 loosely measured activation energies of guests in films of TiN (205% of their size, with all of ours too high). Such measurements disagree widely, and a film may have open gaps between its grains."], "members": [{"member": "Σ3 (112)[1-10] symmetric tilt boundary", "r²SCAN": -1.16, "PBEsol": -1.15, "RPBE": -0.97}, {"member": "Σ3 (111)[1-10] symmetric tilt boundary", "r²SCAN": -1.32, "PBEsol": -1.21, "RPBE": -1.14}, {"member": "Σ7 (321)[-111] symmetric tilt boundary", "r²SCAN": -1.82, "PBEsol": -1.76, "RPBE": -1.46}, {"member": "Σ5 (210)[001] symmetric tilt boundary", "r²SCAN": -1.97, "PBEsol": -1.86, "RPBE": -1.57}, {"member": "Σ9 (221)[1-10] symmetric tilt boundary", "r²SCAN": -1.14, "PBEsol": -1.06, "RPBE": -0.98}, {"member": "Σ5 (310)[001] symmetric tilt boundary", "r²SCAN": -2.0, "PBEsol": -1.95, "RPBE": -1.57}], "agreement": {"margin": 0.05, "all methods": {"on_each_member's_sign": {"agree": 6, "disagree": 0}, "on_each_pair's_order": {"agree": 13, "disagree": 0, "too_close_to_tell": 2}}, "PBEsol against r²SCAN": {"on_each_member's_sign": {"agree": 6, "disagree": 0}, "on_each_pair's_order": {"agree": 13, "disagree": 0, "too_close_to_tell": 2}, "mean_difference": 0.07, "mean_absolute_difference_as_percent_of_the_mean_size": 4.5, "mean_absolute_difference_in_changes_between_members_as_percent_of_their_mean_size": 9.7}, "RPBE against r²SCAN": {"on_each_member's_sign": {"agree": 6, "disagree": 0}, "on_each_pair's_order": {"agree": 13, "disagree": 0, "too_close_to_tell": 2}, "mean_difference": 0.287, "mean_absolute_difference_as_percent_of_the_mean_size": 18.3, "mean_absolute_difference_in_changes_between_members_as_percent_of_their_mean_size": 30.2}}}, {"quantity": "migration barrier in the easiest direction less the perfect crystal's, in eV", "methods_and_checks": ["r²SCAN forms and saddles in the DFT code, from a learned potential's search, with the other methods as single points on those structures, scaled to their own lattices. They're at 0 K, with one defect in a small periodic cell. Each migration barrier counts from the lowest state in its own cell, so a boundary that binds the mover can have a higher one than the crystal and still carry more. A migration barrier leaves out the cost of forming the defect. Antisites weren't sought beside a guest, while one of the host's own defects stands for any small group that was found with that atom less or more. Too few measurements could be compared to pass or fail our migration barriers in conducting compounds. The mean error of r²SCAN was 1.56 eV for 3 loosely measured activation energies of guests in films of TiN (205% of their size, with all of ours too high). Such measurements disagree widely, and a film may have open gaps between its grains."], "members": [{"member": "Σ3 (112)[1-10] symmetric tilt boundary", "r²SCAN": 0.85, "PBEsol": 0.85, "RPBE": 0.68}, {"member": "Σ3 (111)[1-10] symmetric tilt boundary", "r²SCAN": 0.48, "PBEsol": 0.43, "RPBE": 0.41}, {"member": "Σ7 (321)[-111] symmetric tilt boundary", "r²SCAN": 0.67, "PBEsol": 0.64, "RPBE": 0.49}, {"member": "Σ5 (210)[001] symmetric tilt boundary", "r²SCAN": 0.77, "PBEsol": 0.76, "RPBE": 0.54}, {"member": "Σ9 (221)[1-10] symmetric tilt boundary", "r²SCAN": 0.23, "PBEsol": 0.29, "RPBE": 0.19}, {"member": "Σ5 (310)[001] symmetric tilt boundary", "r²SCAN": 0.11, "PBEsol": 0.13, "RPBE": 0.01}], "agreement": {"margin": 0.05, "all methods": {"on_each_member's_sign": {"agree": 5, "disagree": 0, "too_close_to_tell": 1}, "on_each_pair's_order": {"agree": 14, "disagree": 0, "too_close_to_tell": 1}}, "PBEsol against r²SCAN": {"on_each_member's_sign": {"agree": 6, "disagree": 0}, "on_each_pair's_order": {"agree": 15, "disagree": 0}, "mean_difference": -0.00167, "mean_absolute_difference_as_percent_of_the_mean_size": 5.5, "mean_absolute_difference_in_changes_between_members_as_percent_of_their_mean_size": 12.9}, "RPBE against r²SCAN": {"on_each_member's_sign": {"agree": 5, "disagree": 0, "too_close_to_tell": 1}, "on_each_pair's_order": {"agree": 14, "disagree": 0, "too_close_to_tell": 1}, "mean_difference": -0.132, "mean_absolute_difference_as_percent_of_the_mean_size": 25.4, "mean_absolute_difference_in_changes_between_members_as_percent_of_their_mean_size": 24.5}}}, {"quantity": "activation energy of that mover's dilute flux in the easiest direction less the perfect crystal's, in eV (with the segregation energy counted)", "methods_and_checks": ["r²SCAN forms and saddles in the DFT code, from a learned potential's search, with the other methods as single points on those structures, scaled to their own lattices. They're at 0 K, with one defect in a small periodic cell. Each migration barrier counts from the lowest state in its own cell, so a boundary that binds the mover can have a higher one than the crystal and still carry more. A migration barrier leaves out the cost of forming the defect. Antisites weren't sought beside a guest, while one of the host's own defects stands for any small group that was found with that atom less or more. Too few measurements could be compared to pass or fail our migration barriers in conducting compounds. The mean error of r²SCAN was 1.56 eV for 3 loosely measured activation energies of guests in films of TiN (205% of their size, with all of ours too high). Such measurements disagree widely, and a film may have open gaps between its grains."], "members": [{"member": "Σ3 (112)[1-10] symmetric tilt boundary", "r²SCAN": -0.31, "PBEsol": -0.31, "RPBE": -0.3}, {"member": "Σ3 (111)[1-10] symmetric tilt boundary", "r²SCAN": -0.84, "PBEsol": -0.78, "RPBE": -0.73}, {"member": "Σ7 (321)[-111] symmetric tilt boundary", "r²SCAN": -1.16, "PBEsol": -1.11, "RPBE": -0.98}, {"member": "Σ5 (210)[001] symmetric tilt boundary", "r²SCAN": -1.2, "PBEsol": -1.1, "RPBE": -1.03}, {"member": "Σ9 (221)[1-10] symmetric tilt boundary", "r²SCAN": -0.91, "PBEsol": -0.77, "RPBE": -0.78}, {"member": "Σ5 (310)[001] symmetric tilt boundary", "r²SCAN": -1.89, "PBEsol": -1.82, "RPBE": -1.56}], "agreement": {"margin": 0.05, "all methods": {"on_each_member's_sign": {"agree": 6, "disagree": 0}, "on_each_pair's_order": {"agree": 13, "disagree": 0, "too_close_to_tell": 2}}, "PBEsol against r²SCAN": {"on_each_member's_sign": {"agree": 6, "disagree": 0}, "on_each_pair's_order": {"agree": 13, "disagree": 0, "too_close_to_tell": 2}, "mean_difference": 0.07, "mean_absolute_difference_as_percent_of_the_mean_size": 6.7, "mean_absolute_difference_in_changes_between_members_as_percent_of_their_mean_size": 9.3}, "RPBE against r²SCAN": {"on_each_member's_sign": {"agree": 6, "disagree": 0}, "on_each_pair's_order": {"agree": 13, "disagree": 0, "too_close_to_tell": 2}, "mean_difference": 0.155, "mean_absolute_difference_as_percent_of_the_mean_size": 14.7, "mean_absolute_difference_in_changes_between_members_as_percent_of_their_mean_size": 20.0}}}]}